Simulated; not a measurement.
{"formula": "CsBaVO4", "space_group": "Pnma", "property": "effective masses", "method": {"name": "r²SCAN without spin–orbit coupling or phonons, as the bare bands' conductivity masses, averaged over each edge's carriers at 300 K", "program": "The DFT code and BoltzTraP2 26.3.1"}, "notes": ["A carrier's mass is the harmonic mean over directions.", "The distance to the next band is the least at one k-point, among the states within 0.1 eV of the edge.", "The remaining notes are on the crystal's structure and ground state.", "In a chromate or an alkali metal's vanadate, the gap in r²SCAN can be too wide, as four were by 15 to 23% in our tests."], "caution": "Some of these results are doubtful; see the notes after them.", "values": {"electron_mass_mₑ": 9.2, "electron_masses_by_direction_mₑ": {"along a": 5.2, "along c": 12, "along b": 20}, "electron_density_of_states_mass_mₑ": 11, "effective_density_of_conduction_states_at_300_K_per_cm3": 9.7e+20, "conduction_bottom_at": "Γ", "distance_to_the_next_conduction_band_eV": 0.0, "hole_mass_mₑ": 5.8, "hole_masses_by_direction_mₑ": {"along b": 4.4, "along c": 6.2, "along a": 8.0}, "hole_density_of_states_mass_mₑ": 8.6, "effective_density_of_valence_states_at_300_K_per_cm3": 6.3e+20, "valence_top_at": "Γ", "distance_to_the_next_valence_band_eV": 0.0}, "structure": {"cell": {"a": 8.1, "b": 6.032, "c": 10.539}, "sites": [["Cs", "4c", 0.1468, 0.25, 0.083], ["Ba", "4c", 0.0006, 0.25, 0.6939], ["V", "4c", 0.2208, 0.25, 0.4147], ["O", "4c", 0.0118, 0.25, 0.4263], ["O", "4c", 0.2965, 0.25, 0.5673], ["O", "8d", 0.2175, 0.5139, 0.8362]], "relaxed_in": "r²SCAN", "starting_structure": "a guess, made by putting other elements into another crystal's structure, and relaxing or resizing it with learned potentials"}, "ground_state": {"method": "r²SCAN", "program": "dft", "energy_above_hull_meV_per_atom": 0, "magnetic_order": "none"}, "notes_on_the_results": {"on_the_method": {"known_error": "We have no test on bands as narrow as its electrons' and holes', whose masses depend strongly on the functional, and whose real carriers often hop as small polarons."}}, "run_times": {"this_property": ["r²SCAN single point with band energies, 5 runs (28 atoms, 24 k-points): from 15 s (bands at 30 k-points) to 82 s (bands at 320 k-points) on 16 vCPUs, summing to 3.2 min.", "BoltzTraP2, band interpolation and Boltzmann transport (28 atoms, 20 bands, 192 irreducible k-points): 6 s on 4 vCPUs (AMD EPYC).", "Together these used 51 vCPU-minutes."]}}